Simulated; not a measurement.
{"property": "ideal tensile strength", "host": "Al3Sc", "host_structure": "L1₂", "load": "tension along [1 0 0]", "series": ["Ideal strengths of L1₂ Al3Sc", "The ideal strength of L1₂ crystals in tension along [1 0 0]"], "definition": "The crystal is stretched along [1 0 0], which is z, with its atoms and the other five stresses relaxed. The x axis is along [0 1 0]. The ideal strength is the first peak of the true stress against the engineering strain, along a path that keeps the cell's periodicity and the symmetry that the load leaves. It is an upper bound for a crystal with no defects, and real ones usually fail far below it.", "method": "r²SCAN, PBEsol and RPBE each relaxed the crystal and followed its own path, in VASP 6.6.1 (a patched build), in a cell of 4 atoms with 2,662 k-points and Methfessel–Paxton smearing of 0.2 eV. All values are from plane waves to 600 eV and the PAW datasets Al and Sc_sv_GW. Stresses were corrected for the basis's Pulay stress. An optimiser of ours relaxed whatever the load's symmetry leaves free, until what was left should change the stress by about 1% or 0.02 GPa, though a point, even the peak, can be some 6% high where the crystal is about to give way. The highest point was then nudged, within that symmetry, and relaxed again more tightly. A fall of under 2% or 0.12 GPa isn't counted as a peak. The peak is the highest calculated point, so its strain can be off by half a step, and its stress can be about 2% low. The runs had no spin, and at the highest stress a start from parallel moments found no lower state. r²SCAN's path was tested near its highest stress, and further back if it was unstable there. The test took the phonons by finite displacements (Phonopy), at the 8 wavevectors of a supercell of 32 atoms with 108 k-points, and long waves in every direction from the elastic constants under that stress. It misses instabilities at other wavevectors, and any that has healed by that strain. Wavevectors are in the conventional cell's reciprocal vectors. A long wave's stiffness isn't given where a phonon at Γ is imaginary. There is no spin–orbit coupling, zero-point motion or temperature.", "known_errors": "On the cases calculated so far, the main method missed its check against published measurements, most of them taken from abstracts or at second hand: the limit in tension should be at least the strength of the best whiskers, nanowires and sheets, and was 2.4 times that at the median of 31 axes. But it was over 10% below in 5, mostly fcc metals along [1 1 0], whose measurements are themselves doubtful. Over all, the order was right in 84% of the pairs whose measurements differ by over 30%. In a sample of cases, a finer k-mesh with less smearing moved most peaks by under 1%, but several metals' by up to 7%. Where a curve pauses, the mesh can also decide whether that pause counts as the first peak, and so change the value severalfold. Single points in a second code, our DFT code, on the same structures gave most peak stresses within 2%, and all over 1 GPa within 6%. A metal's first slope is less certain than its peak. ", "peak_stress_GPa": {"r2SCAN": 19.4, "PBEsol": 18.4, "RPBE": 16.2}, "agreement": "The methods span 3.2 GPa, or 18% of their mean size.", "strain_at_the_peak_percent": {"r2SCAN": 30.0, "PBEsol": 30.0, "RPBE": 30.0}, "how_the_path_ends": {"r2SCAN, PBEsol and RPBE": "The stress passes through a smooth peak."}, "earlier_instability": "In r²SCAN the path becomes unstable at about 13.1% strain and 15.3 GPa, which is 79% of its highest stress, by a soft phonon at q = (0.5, 0.5, 0.5). Beyond that the crystal would leave this path. It may fail there, or turn into a less symmetric form that carries more, which wasn't followed.", "peak_stress_over_modulus_under_this_load_r2SCAN": 0.1, "unstrained_crystal": {"space_group": "Pm-3m (221)", "conventional_cell_to_which_the_indices_refer": {"r2SCAN": {"a_ang": 4.083}, "PBEsol": {"a_ang": 4.073}, "RPBE": {"a_ang": 4.136}}, "modulus_under_this_load_from_the_elastic_constants_r2SCAN_GPa": 193, "the_same_from_a_parabola_through_the_path's_first_three_points_r2SCAN_GPa": 195, "structure_r2SCAN": {"cell_ang": [[0.0, 0.0, 4.083], [4.083, 0.0, 0.0], [0.0, 4.083, 0.0]], "atoms_ang": ["Al 2.041 2.041 0.000", "Al 0.000 2.041 2.041", "Al 2.041 0.000 2.041", "Sc 0.000 0.000 0.000"]}}, "path_r2SCAN": {"columns": ["strain_percent", "stress_GPa", "energy_meV_per_atom", "volume_change_percent", "strain_along_x_percent", "strain_along_y_percent", "the_Al–Al_bond_that_stretches_most_ang"], "rows": ["0.0 | 0.0 | 0.0 | 0.0 | 0.0 | 0.0 | 2.887", "1.0 | 1.91 | 1.0 | 0.7 | -0.2 | -0.2 | 2.899", "2.5 | 4.61 | 6.2 | 1.8 | -0.4 | -0.4 | 2.918", "5.0 | 8.56 | 23.6 | 3.6 | -0.7 | -0.7 | 2.951", "7.5 | 11.7 | 50.3 | 5.4 | -1.0 | -1.0 | 2.983", "10.0 | 14.0 | 84.0 | 7.2 | -1.3 | -1.3 | 3.017", "12.5 | 15.1 | 121.6 | 8.8 | -1.7 | -1.7 | 3.05", "15.0 | 16.0 | 161.4 | 10.3 | -2.0 | -2.0 | 3.084", "17.5 | 16.8 | 203.1 | 12.0 | -2.4 | -2.4 | 3.119", "20.0 | 17.7 | 246.6 | 13.9 | -2.6 | -2.6 | 3.155", "22.5 | 18.5 | 292.3 | 15.9 | -2.7 | -2.7 | 3.193", "25.0 | 19.0 | 339.4 | 17.8 | -2.9 | -2.9 | 3.231", "27.5 | 19.4 | 387.4 | 19.6 | -3.2 | -3.2 | 3.269", "30.0 | 19.4 | 435.7 | 21.5 | -3.3 | -3.3 | 3.307", "32.5 | 19.2 | 483.6 | 23.3 | -3.5 | -3.5 | 3.346", "35.0 | 18.8 | 530.4 | 24.9 | -3.8 | -3.8 | 3.384"]}, "tests_of_stability_r2SCAN": {"columns": ["strain_percent", "lowest_phonon", "stiffness_of_the_softest_long_wave_GPa"], "rows": ["10.0 | 2.86 THz at q = (0.5, 0.5, 0.5) | 16.1", "12.5 | 1.27 THz at q = (0.5, 0.5, 0.5) | -0.5", "15.0 | 2.21i THz at q = (0.5, 0.5, 0.5) | 0.5", "25.0 | 5.16i THz at q = (0.5, 0.5, 0.5) | –"]}, "path_PBEsol_strain_percent_and_stress_GPa": "0.0 -0.02; 1.0 1.79; 2.5 4.34; 5.0 8.0; 7.5 11.0; 10.0 13.0; 12.5 14.1; 15.0 15.0; 17.5 15.8; 20.0 16.7; 22.5 17.5; 25.0 18.0; 27.5 18.3; 30.0 18.4; 32.5 18.2; 35.0 17.9", "path_RPBE_strain_percent_and_stress_GPa": "0.0 0.0; 1.0 1.63; 2.5 3.93; 5.0 7.19; 7.5 9.82; 10.0 11.3; 12.5 12.2; 15.0 13.1; 17.5 13.8; 20.0 14.7; 22.5 15.4; 25.0 15.9; 27.5 16.2; 30.0 16.2; 32.5 16.1; 35.0 15.8", "at_the_highest_stress_r2SCAN": {"space_group": "P4/mmm (123)", "stresses_xx_yy_zz_yz_xz_xy_GPa_tension_positive": [0.0, 0.0, 19.4, 0.0, 0.0, 0.0], "bonds_in_the_cell_with_their_lengths_unstrained_and_here_ang": ["8 Al–Al: 2.89 to 3.31", "8 Al–Sc: 2.89 to 3.31", "4 Al–Sc: 2.89 to 2.79", "4 Al–Al: 2.89 to 2.79"], "structure": {"cell_ang": [[0.0, 0.0, 5.308], [3.947, 0.0, 0.0], [0.0, 3.947, 0.0]], "atoms_ang": ["Al 1.973 1.973 0.000", "Al 0.000 1.973 2.654", "Al 1.973 0.000 2.654", "Sc 0.000 0.000 0.000"]}}, "run_times": ["r²SCAN relaxation of the crystal, in VASP (4 atoms): 341 s on 16 vCPUs (AMD EPYC).", "r²SCAN relaxations along the path, in VASP, 2 runs (4 atoms): 319 to 1,226 s each on 16 vCPUs (AMD EPYC, Intel Xeon).", "r²SCAN single point at the peak, and a trial of moments, in VASP (4 atoms): 352 s on 16 vCPUs (AMD EPYC).", "r²SCAN phonons and stiffness of the unstrained crystal, in VASP (32 atoms): 1,133 s on 32 vCPUs (AMD EPYC).", "r²SCAN phonons and stiffness of the strained crystal, in VASP, 4 runs (32 atoms): 1,676 to 2,405 s each on 32 vCPUs (AMD EPYC, Intel Xeon).", "PBEsol relaxation of the crystal, in VASP (4 atoms): 27 s on 16 vCPUs (AMD EPYC).", "PBEsol relaxations along the path, in VASP (4 atoms): 414 s on 16 vCPUs (AMD EPYC).", "RPBE relaxation of the crystal, in VASP (4 atoms): 42 s on 16 vCPUs (Intel Xeon).", "RPBE relaxations along the path, in VASP (4 atoms): 475 s on 16 vCPUs (AMD EPYC)."]}